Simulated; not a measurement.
{"property": "nucleation of a metal on a surface: a small cluster, flat against heaped", "metal": "Zn", "atoms": 4, "substrate": "Si(111), with one H on each top Si atom", "series": ["Zn clusters on Si(111), with one H on each top Si atom, by the number of atoms", "Clusters of 4 atoms on Si(111), with one H on each top Si atom, by the metal", "Clusters of 4 Zn atoms, by the substrate"], "slab": "The slab was cut from the bulk crystal, with 3 bilayers and an H-capped back. The lowest bilayer and its H are held. Its cell has 72 atoms.", "method": "Plane-wave PAW DFT, with a dipole correction, a 2×2 k-mesh and 0.03 eV of Gaussian smearing, from which the energies are extrapolated to none. r²SCAN+rVV10 (cutoff 510 eV) chose the structures. PBEsol (510 eV) and rev-vdW-DF2 (510 eV) relaxed those again wherever they give a value, with no wider search. All are on r²SCAN+rVV10's lattice. HSE06+D3(BJ) (510 eV) gives single points on r²SCAN+rVV10's structures. In the DFT code each final energy had a search for lower electronic states with collinear spins, which doesn't try every magnetic order. There is no spin–orbit, zero-point or thermal term, and no vibrations were calculated. The free atom is in each method's lowest state, which needn't be the real atom's.", "search": "The learned potentials PET-MAD-S v1.6.0 and PET-OMat-S v1.0.0 (with D3) and a third one relaxed 450 random, grown and altered starts, and any that split or came within 4.3 Å of its periodic image was dropped. r²SCAN+rVV10 at 450 eV on a 1×1 k-mesh shifted off Γ began to relax 18 of their low structures, and went on with 8, of which 4 had the full settings. A potential also chose some of the relaxations' steps, but every structure here ends on DFT's own forces (at most 0.06 eV/Å, or 0.08 in the other relaxed methods).", "definitions": "A cluster is heaped if an atom sits on top of others, or stands over 1.2 Å above one and clearly further from the slab, so an upright one counts. Any other is called flat, and can be tilted, puckered or even three-dimensional. Either may be a saddle. One under which a bond of the slab has parted counts apart, as reacted. Reactions, alloying and defects weren't searched for. But for their difference, the energies are of the lower of flat and heaped, and a positive binding is a gain.", "known_errors": "This method missed our own marks against measurements. In r²SCAN+rVV10, dimers' binding on metals had a median error of 47% (0.09 eV; always guessing the measured median gives 34%), too strong in 6 of 14, with the right sign in 10 of 11 changes over 0.1 eV. Lone atoms' binding, nearly all on metals, had a median error of 26% (0.53 eV; always guessing the measured median gives 15%), too strong in 21 of 26, with the right sign in 48 of 62 changes over 0.1 eV. Whether the flat cluster of six is the lower gave the observed wetting in 50 of 59 pairs, and wrongly said 'wets' in 9 and 'does not wet' in 0, while guessing that metals alone are wetted gets 50. No nitride, silica or passivated face was among these. A search of twice the effort from another seed, on 25 random pairs of this sort, ended over 0.1 eV lower for 8 of 129 structures and as much higher for 1 (by at most 1.2 eV, or 11% of that one's binding against free atoms). It found 6 forms that the first hadn't, and missed 3. With a denser mesh (and a metal one layer thicker) or a wider sheet, the binding per atom of 12 clusters of four against free atoms moved by at most 0.09 eV (2%). Heaped less flat moved by at most 0.11 eV (10% of its mean size), but for one case whose new search missed the lowest heap, by 2.0 eV.", "doubts": ["Some of these results are doubtful; see the notes after them."], "energies_eV": {"heaped less flat, for the whole cluster (positive if flat is lower)": {"r²SCAN+rVV10": -0.36, "PBEsol": -0.32, "rev-vdW-DF2": -0.18, "HSE06+D3(BJ)": -0.07}, "binding per atom, against lone adatoms": {"r²SCAN+rVV10": 0.34, "PBEsol": 0.36, "rev-vdW-DF2": 0.14, "HSE06+D3(BJ)": 0.1}, "binding of the last atom, against a lone adatom": {"r²SCAN+rVV10": 0.67, "PBEsol": 0.7, "rev-vdW-DF2": 0.3}, "energy per atom over the bulk metal": {"r²SCAN+rVV10": 1.25, "PBEsol": 1.15, "rev-vdW-DF2": 0.86}, "binding per atom, against free atoms": {"r²SCAN+rVV10": 0.44, "PBEsol": 0.44, "rev-vdW-DF2": 0.25, "HSE06+D3(BJ)": 0.36}, "binding against two clusters, of 2 and 2 atoms": {"r²SCAN+rVV10": 1.04, "PBEsol": 1.03, "rev-vdW-DF2": 0.47, "HSE06+D3(BJ)": 0.18}}, "agreement_on_the_sign": {"heaped less flat, for the whole cluster (positive if flat is lower)": "all 4 methods agree", "binding per atom, against lone adatoms": "all 4 methods agree"}, "structures_in_r²SCAN+rVV10": {"surface_cell_ang": [[11.53, 0.0], [-5.77, 9.99]], "flat": {"shape": "planar", "raised_atoms": 0, "distances_between_neighbours_ang": [2.61, 2.61, 2.62, 2.64], "each_atom's_nearest_in_the_slab_ang": ["H 2.41", "H 2.31", "H 2.42", "H 2.74, H 2.74, H 3.07"], "heights_over_the_clean_slab's_highest_atom_but_H_ang": [3.31, 3.29, 3.3, 3.23], "largest_move_of_a_slab_atom_but_H_ang": 0.05, "bader_charge_e": 0.16, "atoms'_Hirshfeld_moments_muB": [0.0, 0.0, 0.0, 0.0], "moment_of_the_cell_muB": 0.0, "highest_filled_and_lowest_empty_level_on_the_mesh_from_the_vacuum_eV": [-4.84, -3.76], "binding_within_the_cluster_lifted_off_and_frozen_eV": 0.67, "binding_of_that_frozen_cluster_to_the_slab_eV": 0.73, "distance_to_its_periodic_image_ang": 6.8, "atoms_from_its_middle_ang": ["Zn -2.21 -0.23 0.03", "Zn 0.41 -0.23 0.01", "Zn -0.89 2.03 0.02", "Zn 2.69 -1.57 -0.05"], "nearest_slab_atoms_ang": ["H -0.83 0.46 -1.82", "H 0.99 -2.84 -1.79", "H 2.95 0.55 -1.79", "H 4.90 -2.84 -1.78", "H 1.04 3.84 -1.78", "H -2.84 3.86 -1.78", "H -4.76 0.51 -1.78", "H -2.81 -2.83 -1.79"]}, "heaped": {"shape": "three-dimensional", "raised_atoms": 2, "distances_between_neighbours_ang": [2.57, 2.58, 2.58, 2.58, 2.6, 2.6], "each_atom's_nearest_in_the_slab_ang": ["H 2.65", "H 3.24", "H 2.95, H 2.96, H 3.04", "H 4.42"], "heights_over_the_clean_slab's_highest_atom_but_H_ang": [3.47, 4.71, 3.44, 5.65], "largest_move_of_a_slab_atom_but_H_ang": 0.02, "bader_charge_e": 0.07, "atoms'_Hirshfeld_moments_muB": [0.0, 0.0, 0.0, 0.0], "moment_of_the_cell_muB": 0.0, "highest_filled_and_lowest_empty_level_on_the_mesh_from_the_vacuum_eV": [-5.11, -3.83], "binding_within_the_cluster_lifted_off_and_frozen_eV": 1.44, "binding_of_that_frozen_cluster_to_the_slab_eV": 0.31, "distance_to_its_periodic_image_ang": 9.2, "atoms_from_its_middle_ang": ["Zn 1.27 0.42 -0.85", "Zn -0.82 1.29 0.39", "Zn -0.90 -0.96 -0.88", "Zn 0.46 -0.75 1.33"], "nearest_slab_atoms_ang": ["H 2.84 1.21 -2.82", "H 0.95 -2.17 -2.83", "H -1.03 1.26 -2.83", "H -2.93 -2.13 -2.82"]}}, "states_in_HSE06+D3(BJ)": {"flat": {"moment_of_the_cell_muB": 0.0, "highest_filled_and_lowest_empty_level_on_the_mesh_from_the_vacuum_eV": [-4.78, -3.51]}, "heaped": {"moment_of_the_cell_muB": 0.0, "highest_filled_and_lowest_empty_level_on_the_mesh_from_the_vacuum_eV": [-5.31, -3.6]}, "clean slab": {"band_edges_from_the_vacuum_on_a_3x3_mesh_through_Gamma_eV": [-5.15, -3.44]}, "D3's_part_of_heaped_less_flat_which_can_jump_with_coordination_eV": 0.36}, "lone_adatom": {"binding_against_the_free_atom_eV": {"r²SCAN+rVV10": 0.1, "PBEsol": 0.07, "rev-vdW-DF2": 0.1, "HSE06+D3(BJ)": 0.25}, "in_r²SCAN+rVV10": {"each_atom's_nearest_in_the_slab_ang": ["H 3.08, H 3.08, H 3.08"], "heights_over_the_clean_slab's_highest_atom_but_H_ang": [3.6], "largest_move_of_a_slab_atom_but_H_ang": 0.01, "bader_charge_e": 0.03, "atoms'_Hirshfeld_moments_muB": [0.0], "moment_of_the_cell_muB": 0.0, "highest_filled_and_lowest_empty_level_on_the_mesh_from_the_vacuum_eV": [-4.99, -3.7]}}, "free_atom's_unpaired_electrons": {"r²SCAN+rVV10": 0.0, "PBEsol": 0.0, "rev-vdW-DF2": 0.0, "HSE06+D3(BJ)": 0.0}, "bulk_metal_cohesive_energy_eV": {"r²SCAN+rVV10": 1.69, "PBEsol": 1.58, "rev-vdW-DF2": 1.1}, "clean_slab_in_r²SCAN+rVV10": {"band_edges_from_the_vacuum_on_a_3x3_mesh_through_Gamma_eV": [-4.92, -3.63]}, "other_runs": "Those of the lone adatom, the clean slab and the other references are in this pair's record of two atoms, and each smaller cluster's in its own.", "notes_on_the_results": {"doubts": ["The lone adatom is only metastable. A separate search found one that stretches or opens a bond of the surface, and is more strongly bound by 0.44 eV in r²SCAN+rVV10 (81% of its binding) and 0.36 eV in PBEsol (83% of its binding)."]}, "run_times": ["relaxations with a learned potential, and not DFT, 5 runs (76 atoms): 1 to 4 s each on one shared H100.", "search for a cluster's structures on the learned potential PET-MAD-S v1.6.0 (76 atoms): 210 s on 8 vCPUs (Intel Xeon).", "search for a cluster's structures on the learned potential PET-OMat-S v1.0.0 (76 atoms): 148 s on 8 vCPUs (Intel Xeon).", "r²SCAN+rVV10 points of a first look at a cluster, in the DFT code, 5 runs (76 atoms): 61 to 132 s each on 8 vCPUs (AMD EPYC, Intel Xeon).", "r²SCAN+rVV10 points of a first look at a cluster (first steps chosen on PET-MAD-S v1.6.0, corrected to them), in the DFT code, 7 runs (76 atoms): 72 to 166 s each on 8 vCPUs (AMD EPYC, AMD EPYC 9755, Intel Xeon).", "r²SCAN+rVV10 points of a first look at a cluster (first steps chosen on PET-OMat-S v1.0.0, corrected to them), in the DFT code, 6 runs (76 atoms): 59 to 252 s each on 8 vCPUs (AMD EPYC, AMD EPYC 9755, Intel Xeon).", "r²SCAN+rVV10 points that relax a cluster (first steps chosen on PET-OMat-S v1.0.0, corrected to them), in the DFT code (76 atoms): 38 s on 8 vCPUs (AMD EPYC).", "r²SCAN+rVV10 points that relax a cluster, in the DFT code, 4 runs (76 atoms): 41 to 201 s each on 8 vCPUs (AMD EPYC, AMD EPYC 9755, Intel Xeon).", "r²SCAN+rVV10 points that relax a cluster (first steps chosen on PET-MAD-S v1.6.0, corrected to them), in the DFT code, 3 runs (76 atoms): 62 to 105 s each on 8 vCPUs (AMD EPYC, Intel Xeon).", "r²SCAN+rVV10 points that relax a cluster, with the search for lower states (first steps chosen on PET-OMat-S v1.0.0, corrected to them), in the DFT code (76 atoms): 202 s on 16 vCPUs (Intel Xeon).", "r²SCAN+rVV10 points that relax a cluster, with the search for lower states, in the DFT code (76 atoms): 123 s on 16 vCPUs (AMD EPYC).", "r²SCAN+rVV10 points that relax a cluster, with the search for lower states (first steps chosen on PET-MAD-S v1.6.0, corrected to them), in the DFT code, 2 runs (76 atoms): 113 to 204 s each on 16 vCPUs (Intel Xeon, Intel Xeon 6975P-C).", "PBEsol points that relax a cluster, with the search for lower states (first steps chosen on PET-OMat-S v1.0.0, corrected to them), in the DFT code (76 atoms): 149 s on 16 vCPUs (Intel Xeon).", "rev-vdW-DF2 points that relax a cluster, with the search for lower states (first steps chosen on PET-OMat-S v1.0.0, corrected to them), in the DFT code (76 atoms): 174 s on 16 vCPUs (AMD EPYC).", "HSE06+D3(BJ) single point of a cluster on its slab, with the search for lower states, in the DFT code, 2 runs (76 atoms): 305 to 373 s each on 32 vCPUs (AMD EPYC).", "r²SCAN+rVV10 single points of a cluster lifted off its slab, with the search for lower states, in the DFT code, 2 runs (4 atoms): 43 to 98 s each on 8 vCPUs (AMD EPYC 9755).", "PBEsol points that relax a cluster, with the search for lower states (first steps chosen on PET-MAD-S v1.6.0, corrected to them), in the DFT code (76 atoms): 88 s on 16 vCPUs (AMD EPYC).", "rev-vdW-DF2 points that relax a cluster, with the search for lower states (first steps chosen on PET-MAD-S v1.6.0, corrected to them), in the DFT code (76 atoms): 170 s on 16 vCPUs (Intel Xeon)."]}